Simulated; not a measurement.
{"property": "nucleation of a metal on a surface: a small cluster", "metal": "Rh", "atoms": 3, "substrate": "TiN(111), with a full layer of F in the places of the next N", "series": ["Rh clusters on TiN(111), with a full layer of F in the places of the next N, by the number of atoms", "Clusters of 3 atoms on TiN(111), with a full layer of F in the places of the next N, by the metal", "Clusters of 3 Rh atoms, by the substrate"], "slab": "The slab was cut from the bulk crystal, with 7 atomic layers, of which 4 are Ti. The lowest 3 are held at the bulk's places. A held layer of O covers its back. Its cell has 108 atoms. The full, ordered layer is an idealised ending.", "method": "Plane-wave PAW DFT, with a dipole correction, a 3×3 k-mesh and 0.15 eV of Gaussian smearing, from which the energies are extrapolated to none. r²SCAN+rVV10 (cutoff 570 eV) chose the structures. RPBE (510 eV) and PBEsol (510 eV) relaxed those again wherever they give a value, with no wider search. All are on r²SCAN+rVV10's lattice. In the DFT code each final energy had a search for lower electronic states with collinear spins, which doesn't try every magnetic order. There is no spin–orbit, zero-point or thermal term, and no vibrations were calculated. The free atom is in each method's lowest state, which needn't be the real atom's.", "search": "The learned potentials PET-MAD-S v1.6.0 and PET-OMat-S v1.0.0 (with D3) and a third one relaxed 594 random, grown and altered starts, some of them as deep as the lone adatom, and any that split or came within 4.3 Å of its periodic image was dropped. r²SCAN+rVV10 at 450 eV on a 2×2 k-mesh shifted off Γ began to relax 13 of their low structures, and went on with 4, of which 1 had the full settings. A potential also chose some of the relaxations' steps, but every structure here ends on DFT's own forces (at most 0.06 eV/Å, or 0.08 in the other relaxed methods). The lone adatom was relaxed from a structure that another search had found.", "definitions": "On the learned potentials most of this metal's clusters break bonds of this surface, so flat and heaped ones aren't compared. The energies are of the lowest structure that was met by relaxing clusters onto the surface, and include any reaction, so the binding against free atoms is only a lower bound. A positive binding is a gain.", "known_errors": "This method missed our own marks against measurements. In r²SCAN+rVV10, dimers' binding on metals had a median error of 47% (0.09 eV; always guessing the measured median gives 34%), too strong in 6 of 14, with the right sign in 10 of 11 changes over 0.1 eV. Lone atoms' binding, nearly all on metals, had a median error of 26% (0.53 eV; always guessing the measured median gives 15%), too strong in 21 of 26, with the right sign in 48 of 62 changes over 0.1 eV. Whether the flat cluster of six is the lower gave the observed wetting in 50 of 59 pairs, and wrongly said 'wets' in 9 and 'does not wet' in 0, while guessing that metals alone are wetted gets 50. No nitride, silica or passivated face was among these. A search of twice the effort from another seed, on 5 random pairs of this sort, ended over 0.1 eV lower for 3 of 10 structures and as much higher for 1 (by at most 0.6 eV, or 4% of that one's binding against free atoms).", "doubts": ["Some of these results are doubtful; see the notes after them."], "energies_eV": {"binding per atom, against lone adatoms": {"r²SCAN+rVV10": 0.99, "RPBE": -0.11, "PBEsol": 1.16}, "energy per atom over the bulk metal": {"r²SCAN+rVV10": 2.14, "RPBE": 2.3, "PBEsol": 2.4}, "binding per atom, against free atoms": {"r²SCAN+rVV10": 3.65, "RPBE": 2.69, "PBEsol": 4.28}}, "agreement_on_the_sign": {"binding per atom, against lone adatoms": "the methods disagree"}, "structures_in_r²SCAN+rVV10": {"surface_cell_ang": [[10.35, 0.0], [-5.17, 8.96]], "lowest": {"shape": "planar", "distances_between_neighbours_ang": [2.67, 2.69, 2.69], "each_atom's_nearest_in_the_slab_ang": ["F 2.21, Ti 2.48, Ti 2.50, Ti 2.54", "F 2.21, Ti 2.47, Ti 2.52, Ti 2.54", "F 2.21, Ti 2.47, Ti 2.53, Ti 2.53"], "heights_over_the_clean_slab's_highest_atom_but_H_ang": [0.6, 0.6, 0.6], "slab_bonds_parted": {"F–Ti": 8}, "largest_move_of_a_slab_atom_but_H_ang": 2.97, "bader_charge_e": -1.37, "atoms'_Hirshfeld_moments_muB": [0.0, 0.0, 0.0], "moment_of_the_cell_muB": 0.0, "work_function_eV": 4.48, "binding_within_the_cluster_lifted_off_and_frozen_eV": 4.85, "binding_of_that_frozen_cluster_to_the_slab_eV": 6.09, "distance_to_its_periodic_image_ang": 8.1, "atoms_from_its_middle_ang": ["Rh -0.77 1.34 0.00", "Rh 1.55 0.00 0.00", "Rh -0.78 -1.33 0.00"], "nearest_slab_atoms_ang": ["F -2.34 -2.89 -0.20", "F -1.31 3.48 -0.19", "F 3.68 -0.59 -0.20", "Ti 0.01 0.00 -1.93", "Ti -2.53 1.43 -1.78", "Ti 2.53 1.45 -1.81", "Ti 0.01 -2.91 -1.81", "Ti -2.62 -1.56 -1.73", "Ti 2.68 -1.51 -1.71", "Ti -0.02 3.06 -1.71", "F 2.17 2.90 -0.51", "F 1.43 -3.33 -0.50", "F -3.66 0.53 -0.43", "F 4.37 1.62 -0.74", "F -0.79 -4.60 -0.73", "F -3.57 3.02 -0.74", "N -1.76 -0.03 -2.95", "N 0.92 -1.52 -2.95", "N 0.86 1.55 -2.95"]}}, "lone_adatom": {"binding_against_the_free_atom_eV": {"r²SCAN+rVV10": 2.66, "RPBE": 2.8, "PBEsol": 3.11}, "in_r²SCAN+rVV10": {"each_atom's_nearest_in_the_slab_ang": ["Ti 2.10"], "heights_over_the_clean_slab's_highest_atom_but_H_ang": [0.88], "slab_bonds_parted": {"F–Ti": 2, "N–Ti": 3, "Ti–Ti": 3}, "largest_move_of_a_slab_atom_but_H_ang": 3.41, "bader_charge_e": -0.81, "atoms'_Hirshfeld_moments_muB": [0.0], "moment_of_the_cell_muB": 0.0, "work_function_eV": 4.17}}, "free_atom's_unpaired_electrons": {"r²SCAN+rVV10": 3.0, "RPBE": 3.0, "PBEsol": 3.0}, "bulk_metal_cohesive_energy_eV": {"r²SCAN+rVV10": 5.79, "RPBE": 4.99, "PBEsol": 6.67}, "clean_slab_in_r²SCAN+rVV10": {"work_function_eV": 4.28}, "other_runs": "Those of the lone adatom, the clean slab and the other references are in this pair's record of two atoms, and each smaller cluster's in its own.", "notes_on_the_results": {"doubts": ["On the learned potentials, bonds of the slab parted under 75% of the clusters of four that were let down on it. Such structures are many, so a lower one may well have been missed, for the lone adatom too."]}, "run_times": ["relaxations with a learned potential, and not DFT, 2 runs (111 atoms): 8 to 16 s each on one shared H100.", "search for a cluster's structures on the learned potential PET-MAD-S v1.6.0 (111 atoms): 1,128 s on 8 vCPUs (AMD EPYC).", "search for a cluster's structures on the learned potential PET-OMat-S v1.0.0 (111 atoms): 551 s on 8 vCPUs (AMD EPYC).", "r²SCAN+rVV10 points of a first look at a cluster, in the DFT code, 5 runs (111 atoms): 117 to 182 s each on 16 vCPUs (AMD EPYC, Intel Xeon).", "r²SCAN+rVV10 points of a first look at a cluster (first steps chosen on PET-MAD-S v1.6.0, corrected to them), in the DFT code, 3 runs (111 atoms): 126 to 300 s each on 16 vCPUs (AMD EPYC, Intel Xeon).", "r²SCAN+rVV10 points of a first look at a cluster (first steps chosen on PET-OMat-S v1.0.0, corrected to them), in the DFT code (111 atoms): 147 s on 16 vCPUs (AMD EPYC).", "r²SCAN+rVV10 points that relax a cluster (first steps chosen on PET-MAD-S v1.6.0, corrected to them), in the DFT code, 2 runs (111 atoms): 154 to 281 s each on 8 vCPUs (AMD EPYC, Intel Xeon).", "r²SCAN+rVV10 points that relax a cluster (first steps chosen on PET-MAD-S v1.6.0, corrected to them), in the DFT code (111 atoms): 259 s on 16 vCPUs (Intel Xeon).", "r²SCAN+rVV10 points that relax a cluster, with the search for lower states (first steps chosen on PET-MAD-S v1.6.0, corrected to them), in the DFT code (111 atoms): 670 s on 32 vCPUs (AMD EPYC).", "search for a cluster's structures at the lone adatom's depth, on the learned potential PET-MAD-S v1.6.0 (111 atoms): 187 s on 16 vCPUs (Intel Xeon).", "search for a cluster's structures at the lone adatom's depth, on the learned potential PET-OMat-S v1.0.0 (111 atoms): 102 s on 16 vCPUs (Intel Xeon).", "r²SCAN+rVV10 points of a first look at a cluster (first steps chosen on PET-MAD-S v1.6.0, corrected to them), in the DFT code, 2 runs (111 atoms): 23 to 27 s each on one H100.", "r²SCAN+rVV10 points of a first look at a cluster (first steps chosen on PET-OMat-S v1.0.0, corrected to them), in the DFT code, 2 runs (111 atoms): 53 to 56 s each on one H100.", "r²SCAN+rVV10 points that relax a cluster (first steps chosen on PET-MAD-S v1.6.0, corrected to them), in the DFT code (111 atoms): 26 s on one H100.", "RPBE points that relax a cluster, with the search for lower states (first steps chosen on PET-MAD-S v1.6.0, corrected to them), in the DFT code (111 atoms): 298 s on 32 vCPUs (AMD EPYC).", "PBEsol points that relax a cluster, with the search for lower states (first steps chosen on PET-MAD-S v1.6.0, corrected to them), in the DFT code (111 atoms): 214 s on 32 vCPUs (AMD EPYC).", "r²SCAN+rVV10 single points of a cluster lifted off its slab, with the search for lower states, in the DFT code (3 atoms): 540 s on 8 vCPUs (Intel Xeon)."]}